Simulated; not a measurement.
{"series": "Pairs of Zr on a site of La with a defect on a site of O in hexagonal La2O3, at the charge 0", "what_changes": "the partner", "about": "These values are gathered from the members' own records, and the series may have further members that aren't given here. A pair of members is compared in the methods that have both. The methods disagree on it if two put it in opposite orders, each by more than any stated margin, and it's otherwise too close to tell if one is within that margin. Signs are counted likewise. A percentage is null where the mean size is within the margin. Agreement between methods doesn't show that they're right.", "quantities": [{"quantity": "the relaxation volume, in Å³", "methods_and_checks": ["Plane-wave PAW DFT, from supercells' stresses, with each method on its own lattice. Against measurements, and as a share of their mean size, HSE06 missed the volumes of 12 dopants in Si, Ge, GaAs and diamond by 20% on average, the pressure shifts of 16 levels in Si, Ge, GaAs and InP by 19%, and the traceless dipoles of 6 defects in Si and diamond by 26%, with every clear sign right. Most of those levels' shifts are largely the band's own. No other host was checked, and so no oxide or nitride."], "members": [{"member": "F on a site of O", "HSE06": 0.6, "DD-r²SCAN": -1.2, "r²SCAN": -1.5}, {"member": "N on a site of O", "HSE06": -2.5, "DD-r²SCAN": -3.7, "r²SCAN": -3.8}], "agreement": {"margin": 0.7, "all methods": {"on_each_member's_sign": {"agree": 1, "disagree": 0, "too_close_to_tell": 1}, "on_each_pair's_order": {"agree": 1, "disagree": 0}}, "DD-r²SCAN against HSE06": {"on_each_member's_sign": {"agree": 1, "disagree": 0, "too_close_to_tell": 1}, "on_each_pair's_order": {"agree": 1, "disagree": 0}, "mean_difference": -1.5, "mean_absolute_difference_as_percent_of_the_mean_size": 96.8, "mean_absolute_difference_in_changes_between_members_as_percent_of_their_mean_size": 19.4}, "r²SCAN against HSE06": {"on_each_member's_sign": {"agree": 1, "disagree": 0, "too_close_to_tell": 1}, "on_each_pair's_order": {"agree": 1, "disagree": 0}, "mean_difference": -1.7, "mean_absolute_difference_as_percent_of_the_mean_size": 109.7, "mean_absolute_difference_in_changes_between_members_as_percent_of_their_mean_size": 25.8}}}]}